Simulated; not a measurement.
{"formula": "V12Si3P", "space_group": "Pmmm", "property": "plasma frequency and Fermi velocity", "method": {"name": "r²SCAN", "program": "The DFT code and BoltzTraP2 26.3.1", "known_error": "In our tests on 28 metals, its plasma frequencies missed the measured ones by 13% in the median and were mostly too high, most of all in the magnets Fe and FeSn, at 1.7 and 2.6 times the measured."}, "notes": ["BoltzTraP2 interpolated the bands from 3172 irreducible k-points. The sums over the Fermi surface are at 300 K, without spin–orbit coupling. The plasma frequency is Drude's, unscreened. All electrons are taken to have one mean free path λ, which isn't calculated. Correlations that make electrons heavier are left out.", "These are the figures of the magnetic order that is given, and can change much with that order."], "caution": "The crystal's structure or ground state is in some doubt; see the notes after the results.", "structure": {"cell": {"a": 4.658, "b": 4.657, "c": 9.323}, "sites": [["V", "2i", 0.2505, 0, 0], ["V", "2j", 0.2528, 0, 0.5], ["V", "2r", 0, 0.5, 0.1247], ["V", "2r", 0, 0.5, 0.3771], ["V", "4v", 0.5, 0.2525, 0.2527], ["Si", "1f", 0.5, 0.5, 0], ["Si", "2q", 0, 0, 0.2504], ["P", "1h", 0.5, 0.5, 0.5]], "relaxed_in": "r²SCAN", "starting_structure": "a guess, made by putting other elements into another crystal's structure, and relaxing or resizing it with learned potentials"}, "values": {"plasma_frequency_eV": 2.89, "rms_fermi_velocity_1e5_m_per_s": 1.87, "resistivity_times_mean_free_path_1e-16_ohm_m2": 12.0, "lowest_plasma_frequency_eV": 2.83, "highest_plasma_frequency_eV": 3.01, "resistivity_times_mean_free_path_along_best_axis_1e-16_ohm_m2": 11.9, "resistivity_times_mean_free_path_along_worst_axis_1e-16_ohm_m2": 12.2, "spin_polarisation_of_current_percent": -21}, "ground_state": {"method": "r²SCAN", "program": "dft", "energy_above_hull_meV_per_atom": 5, "magnetic_order": "ferromagnetic", "kind_of_order_is_decided_in_this_method": false}, "notes_on_the_results": {"notes": ["The plasma frequency is 3.01 eV along c, 2.83 along b and 2.83 along a, with a root mean square of 2.89.", "The resistivity times λ is 11.9 × 10⁻¹⁶ Ω m² along c, 12.0 along b and 12.2 along a, with a harmonic mean of 12.0.", "The mean plasma frequency is 1.81 eV for the majority spin and 2.25 eV for the minority spin, which add in squares. In these sums the two spins have 0.38 and 0.77 states per eV and atom, with root-mean-square velocities of 2.03 and 1.78 × 10⁵ m/s. With one relaxation time, the current's spin polarisation is 21%, in favour of the minority spin.", "The remaining notes are on the crystal's structure and ground state.", "The magnetic order is undecided, since the lowest states are too close to rank with confidence. DFT often gives a metal weak moments that the real one lacks, so this one's may not be real."]}, "run_times": {"this_property": ["r²SCAN single point with band energies, 17 runs (16 atoms, 448 k-points, spin-polarised): from 30 s (bands at 80 k-points) to 64 s (bands at 453 k-points) on 16 vCPUs (AMD EPYC), summing to 14 min.", "BoltzTraP2, band interpolation and Boltzmann transport, 4 runs (16 atoms): from 6 s (35 bands, 80 irreducible k-points) to 13 s (36 bands, 1,160 irreducible k-points) on 4 vCPUs (AMD EPYC), summing to 33 s.", "BoltzTraP2, band interpolation and Boltzmann transport (16 atoms, 36 bands, 3,172 irreducible k-points): 50 s on 32 vCPUs (AMD EPYC).", "Together these used 4.2 vCPU-hours."]}}